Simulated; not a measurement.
{"title": "Ordered monolayers of R–COOH (R = octyl) on bare TiC(100)", "method": "Plane-wave PAW DFT in VASP 6.6.1, at 0 K with no vibrations. rev-vdW-DF2 relaxed the structures, and r²SCAN+rVV10, optB88-vdW and BEEF-vdW are single points on those. The three vdW-DFs use VASP's recommended PAW datasets at 500 eV, and r²SCAN+rVV10 harder ones at 600 eV. The single points have real-space projectors, a dipole correction and on a metal a finer mesh of k-points than the relaxations. Smearing is Gaussian, of 0.15 eV on a metal and otherwise 0.03, and energies are extrapolated to none. At each density, rigid molecules with extended chains were packed from random starts, the learned potential PET-MAD-S with D3 relaxed and varied the best of those, and DFT relaxed the lowest few. The free molecule is the lowest of up to four conformers, with its chain extended.", "known_errors": "This kind of calculation missed our marks against measured monolayers, each of which was compared at its measured density, or else at the one with the lowest energy per molecule. For 33 layers the change of work function was off by 0.5 to 0.6 eV (69 to 87%, by the functional), mostly too negative, which is about as poor as guessing one value. Only 8 of those were measured from a clean face, and there rev-vdW-DF2 was off by 0.4 eV (56%). The tilts of 22 were off by 23° (109%), mostly too large. The thicknesses of 13 were off by 18%, and the densities of 18 by 19%, both mostly too small. The energies are unchecked. A second, harder search of 55 random layers found a packing over 0.1 eV lower for 3 of them, by up to 0.3 eV (16%). It moved their changes of work function, which depend strongly on the packing, by about 0.14 eV (12%) on average, and by up to 1.6 eV. Finer k-points moved 16 layers' energies by at most 0.02 eV (0.3% on average). The layer is a perfect crystal with at most three molecules in its cell, on a flat face. So small a cell can space the heads unevenly, which overstates a layer's crowding. A real layer has disordered chains, domains and pinholes, and may rebuild the face, as thiolates do on Cu, Ag and Au by binding adatoms. The search started from the stated form of the head, with acidic protons free to move, so another form may be lower. No barrier to forming the layer, or to its falling apart, was calculated. The energies leave out the entropy that a gas loses on binding, and any solvent, so they don't by themselves say which density forms. ", "face": {"name": "bare TiC(100)", "made": "The slab was cut from the bulk crystal, with 4 atomic layers. The lowest 2 are held at the bulk's places. It keeps the lattice constants of r²SCAN+rVV10, and was relaxed again in each layer's own cell.", "known_error": "This slab is thin: with four more planes, two layers' changes of work function moved by 0.10 and 0.06 eV (5 and 19%), and the energy moved by at most 0.05 eV (4%)."}, "molecule": {"formula": "C₉H₁₈O₂", "smiles": "OC(=O)CCCCCCCC", "R": "octyl"}, "equation": "R–COOH → RCOO* + ½ H₂", "notation": "* marks what is on the face, and a negative energy is downhill from the clean face and the gas. A tilt is from the face's normal, and the thickness runs from the clean face's highest atom to each molecule's highest, both other than H, and is averaged over the cell's molecules. The change of work function is that of the vacuum level over the face, against that under the slab.", "layers": [{"molecules_per_nm²": 5.36, "area_per_molecule_Å²": 18.7, "molecules_in_the_cell": 1, "k_points": "10×10", "energy_of_the_equation_per_molecule_eV": {"rev-vdW-DF2": -1.54, "r²SCAN+rVV10": -1.6, "optB88-vdW": -2.0, "BEEF-vdW": -1.12}, "energy_per_area_in_rev-vdW-DF2_eV_per_nm²": -8.3, "change_of_work_function_eV": {"rev-vdW-DF2": -0.38, "r²SCAN+rVV10": -0.35, "optB88-vdW": -0.34, "BEEF-vdW": -0.2}, "work_function_of_the_clean_slab_eV": {"rev-vdW-DF2": 4.69, "r²SCAN+rVV10": 4.54, "optB88-vdW": 4.69, "BEEF-vdW": 4.64}, "tilt_of_each_tail_degrees": [25], "thickness_Å": 12.0, "gauche_bonds_within_the_cell's_tails": 0, "each_molecule's_bonds_to_the_face_Å": ["O–Ti 2.05, O–Ti 2.08"], "packings_relaxed_with_the_potential": 62, "DFT's_other_packings_above_it_eV_per_molecule": [0.0, 0.09]}, {"molecules_per_nm²": 4.29, "area_per_molecule_Å²": 23.3, "molecules_in_the_cell": 2, "k_points": "4×10", "energy_of_the_equation_per_molecule_eV": {"rev-vdW-DF2": -1.64, "r²SCAN+rVV10": -1.67, "optB88-vdW": -2.07, "BEEF-vdW": -1.39}, "energy_per_area_in_rev-vdW-DF2_eV_per_nm²": -7.0, "change_of_work_function_eV": {"rev-vdW-DF2": -0.5, "r²SCAN+rVV10": -0.49, "optB88-vdW": -0.47, "BEEF-vdW": -0.34}, "work_function_of_the_clean_slab_eV": {"rev-vdW-DF2": 4.69, "r²SCAN+rVV10": 4.55, "optB88-vdW": 4.7, "BEEF-vdW": 4.65}, "tilt_of_each_tail_degrees": [41, 35], "thickness_Å": 10.8, "gauche_bonds_within_the_cell's_tails": 0, "each_molecule's_bonds_to_the_face_Å": ["O–Ti 2.06, O–Ti 2.06", "O–Ti 2.05, O–Ti 2.07"], "packings_relaxed_with_the_potential": 80, "DFT's_other_packings_above_it_eV_per_molecule": [0.03, 0.04]}, {"molecules_per_nm²": 3.57, "area_per_molecule_Å²": 28.0, "molecules_in_the_cell": 1, "k_points": "6×10", "energy_of_the_equation_per_molecule_eV": {"rev-vdW-DF2": -1.63, "r²SCAN+rVV10": -1.68, "optB88-vdW": -2.05, "BEEF-vdW": -1.37}, "energy_per_area_in_rev-vdW-DF2_eV_per_nm²": -5.8, "change_of_work_function_eV": {"rev-vdW-DF2": -0.4, "r²SCAN+rVV10": -0.39, "optB88-vdW": -0.38, "BEEF-vdW": -0.27}, "work_function_of_the_clean_slab_eV": {"rev-vdW-DF2": 4.68, "r²SCAN+rVV10": 4.57, "optB88-vdW": 4.7, "BEEF-vdW": 4.65}, "tilt_of_each_tail_degrees": [51], "thickness_Å": 9.3, "gauche_bonds_within_the_cell's_tails": 0, "each_molecule's_bonds_to_the_face_Å": ["O–Ti 2.06, O–Ti 2.07"], "packings_relaxed_with_the_potential": 72, "DFT's_other_packings_above_it_eV_per_molecule": [0.06, 0.12]}], "between_the_densities": {"molecules_per_nm²_with_the_lowest_energy_per_molecule": {"rev-vdW-DF2": 4.29, "r²SCAN+rVV10": 3.57, "optB88-vdW": 4.29, "BEEF-vdW": 4.29}, "one_density_is_within_0.05_eV_of_the_lowest_in_every_method": true, "energy_of_each_added_molecule_eV": {"from 3.57 to 4.29 per nm²": {"rev-vdW-DF2": -1.7, "r²SCAN+rVV10": -1.7, "optB88-vdW": -2.1, "BEEF-vdW": -1.5}, "from 4.29 to 5.36 per nm²": {"rev-vdW-DF2": -1.2, "r²SCAN+rVV10": -1.3, "optB88-vdW": -1.7, "BEEF-vdW": 0.0}}, "note": "An added molecule's energy is a small difference between two layers, which magnifies their errors several times."}, "structure_of_one_layer": {"molecules_per_nm²": 4.29, "cell_Å": [[-0.0, 11.016, 0.0], [-4.237, -0.847, 0.0], [0.0, 0.0, 36.0]], "atoms_Å": ["Ti -0.42 2.12 1.00 held", "C -2.54 1.69 1.00 held", "Ti -2.54 1.69 3.16 held", "C -0.42 2.12 3.16 held", "Ti -0.43 2.13 5.33", "C -2.54 1.70 5.31", "Ti -2.53 1.69 7.53", "C -3.01 3.86 7.44", "Ti -2.97 3.81 1.00 held", "C -0.85 4.24 1.00 held", "Ti -0.85 4.24 3.16 held", "C -2.97 3.81 3.16 held", "Ti -2.96 3.80 5.32", "C -0.85 4.23 5.30", "Ti -0.85 4.25 7.54", "C -1.28 6.35 7.47", "Ti -3.81 8.05 1.00 held", "C -1.69 8.47 1.00 held", "Ti -1.69 8.47 3.16 held", "C -3.81 8.05 3.16 held", "Ti -3.81 8.07 5.32", "C -1.70 8.48 5.30", "Ti -1.69 8.46 7.54", "C -2.09 -0.38 7.44", "Ti -2.12 -0.42 1.00 held", "C 0.00 0.00 1.00 held", "Ti 0.00 0.00 3.16 held", "C -2.12 -0.42 3.16 held", "Ti -2.12 -0.43 5.33", "C 0.01 -0.01 5.31", "Ti 0.01 0.01 7.53", "C -0.38 2.09 7.44", "Ti -1.27 6.36 1.00 held", "C -3.39 5.93 1.00 held", "Ti -3.39 5.93 3.16 held", "C -1.27 6.36 3.16 held", "Ti -1.27 6.36 5.31", "C -3.39 5.93 5.30", "Ti -3.40 5.93 7.38", "C -3.84 7.99 7.44", "O -2.34 2.05 9.55", "C -1.78 3.02 10.15", "O -1.11 3.94 9.56", "C -1.96 3.14 11.64", "C -2.83 4.36 12.01", "C -3.18 4.34 13.50", "C -4.00 5.53 13.98", "C -4.41 5.40 15.45", "C -5.17 6.60 16.01", "C -5.60 6.41 17.46", "C -6.33 7.62 18.04", "H -2.43 2.21 12.00", "H -0.97 3.23 12.12", "H -2.29 5.28 11.75", "H -3.75 4.34 11.40", "H -2.25 4.27 14.10", "H -3.74 3.41 13.72", "H -4.90 5.65 13.35", "H -3.41 6.46 13.84", "H -5.04 4.49 15.56", "H -3.51 5.22 16.06", "H -4.53 7.50 15.93", "H -6.06 6.80 15.38", "H -6.24 5.52 17.53", "H -4.70 6.19 18.08", "H -7.22 7.87 17.43", "H -5.68 8.51 18.05", "H -6.67 7.44 19.07", "O -3.90 -1.09 9.54", "C -3.01 -1.76 10.15", "O -2.04 -2.36 9.57", "C -3.13 -1.88 11.65", "C -3.93 -0.77 12.31", "C -4.11 -0.96 13.81", "C -4.91 0.17 14.46", "C -5.16 -0.01 15.96", "C -5.95 1.14 16.57", "C -6.25 0.96 18.06", "C -7.01 2.15 18.66", "H -3.61 -2.87 11.83", "H -2.11 -1.96 12.08", "H -3.43 0.20 12.11", "H -4.92 -0.70 11.81", "H -3.12 -1.05 14.31", "H -4.63 -1.93 14.00", "H -5.89 0.26 13.94", "H -4.39 1.13 14.29", "H -5.71 -0.96 16.12", "H -4.20 -0.12 16.48", "H -5.39 2.09 16.42", "H -6.91 1.27 16.02", "H -6.83 0.03 18.21", "H -5.30 0.82 18.61", "H -7.97 2.31 18.13", "H -6.42 3.08 18.57", "H -7.24 2.00 19.72"]}, "run_times": ["rev-vdW-DF2 relaxation of a molecule in VASP, with the learned potential PET-MAD-S choosing the steps, 2 runs (29 atoms): 282 to 550 s each on 32 vCPUs (AMD EPYC, Intel Xeon).", "single points of a molecule in VASP, in rev-vdW-DF2, optB88-vdW, BEEF-vdW (29 atoms): 417 s on 32 vCPUs (AMD EPYC).", "single points of a molecule in VASP, in r²SCAN+rVV10 (29 atoms): 352 s on 32 vCPUs (AMD EPYC).", "rev-vdW-DF2 relaxation of a molecule in VASP, with the learned potential PET-MAD-S choosing the steps (2 atoms): 160 s on 8 vCPUs (AMD EPYC).", "single points of a molecule in VASP, in rev-vdW-DF2, optB88-vdW, BEEF-vdW (2 atoms): 206 s on 8 vCPUs (AMD EPYC).", "single points of a molecule in VASP, in r²SCAN+rVV10 (2 atoms): 183 s on 8 vCPUs (AMD EPYC).", "search over packings with the learned potential PET-MAD-S and D3, 2 runs (44 to 52 atoms): 145 to 161 s each on 16 vCPUs (Intel Xeon).", "rev-vdW-DF2 relaxation in VASP, with the learned potential PET-MAD-S choosing the steps, 10 runs (16 to 44 atoms): 443 to 1,648 s each on 16 vCPUs (AMD EPYC, Intel Xeon).", "single points in VASP, in rev-vdW-DF2, optB88-vdW, BEEF-vdW, 5 runs (16 to 44 atoms): 540 to 2,737 s each on 16 vCPUs (AMD EPYC, Intel Xeon).", "single points in VASP, in r²SCAN+rVV10, 6 runs (16 to 96 atoms): 1,293 to 5,150 s each on 32 vCPUs (AMD EPYC, Intel Xeon).", "single points in VASP, in rev-vdW-DF2, with spin (44 atoms): 411 s on 16 vCPUs (Intel Xeon).", "search over packings with the learned potential PET-MAD-S and D3 (96 atoms): 534 s on 32 vCPUs (AMD EPYC).", "rev-vdW-DF2 relaxation in VASP, with the learned potential PET-MAD-S choosing the steps, 6 runs (52 to 96 atoms): 715 to 1,920 s each on 32 vCPUs (AMD EPYC, Intel Xeon).", "single points in VASP, in rev-vdW-DF2, optB88-vdW, BEEF-vdW, 3 runs (52 to 96 atoms): 1,002 to 2,639 s each on 32 vCPUs (AMD EPYC, Intel Xeon).", "single points in VASP, in rev-vdW-DF2, with spin, 2 runs (52 to 96 atoms): 665 to 673 s each on 32 vCPUs (AMD EPYC)."]}